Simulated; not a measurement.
{"property": "segregation of a dopant, solute or vacancy to a planar fault", "host": "AlN", "host_structure": "zinc-blende", "fault": "intrinsic stacking fault on (1 1 1)", "guest": "Ca on a site of Al, at a charge of −1", "series": ["Guests on sites of Al at the intrinsic stacking fault on (1 1 1) in zinc-blende AlN"], "definition": "A segregation energy is that of the cell with the guest at a site, less that with it at the reference, 12.9 Å from the fault's middle. A negative one means that the fault binds the guest. The cell has a uniform background of opposite charge, and no free carriers. The record is for this charge alone, which needn't be the stable one. The fault is polar: in r²SCAN an electron's potential energy steps by +0.516 eV across it, as the height rises towards the cation face. So a negative guest lies 0.516 eV higher anywhere above the fault, until free carriers screen the step. Its energies are shifted to count from the crystal on the other side, with the repeated cell's own field taken out. Every method takes r²SCAN's step, so they agree more than they otherwise would. ", "method": "r²SCAN in VASP 6.6.1, with plane waves and PAW, in a fixed periodic cell of 264 sites, in which the faults lie 28 Å apart and the guest 10.7 Å from its images. The learned potential PET-MAD, which knows no charge, relaxed 24 starts, with the guest or its neighbours pushed off each site. r²SCAN relaxed every atom, from each ideal site, shaken and without symmetry. It took the PAW files N, Al and Ca_sv, and our own optimiser moved the atoms. Any Bader charges are critic2's, on VASP's grid, and any moments are within the PAW spheres. The plane waves had a cutoff of 500 eV, with Gaussian smearing of 0.01 eV, and energies are taken to zero width. The k-mesh was 2×2×1, shifted off Γ. Each final structure was run with and without spin, unless it had closed shells and a gap of over 0.4 eV, and the lower state kept. HSE06 and PBEsol repeated the main sites as single points on r²SCAN's structures, at 500 and 500 eV. The structures were scaled by 1.002 for PBEsol, which brings the pure host to that functional's own volume. HSE06 began from r²SCAN's spin, at the one k-point (¼, ¼, ¼) and with a coarser grid for the orbitals, and its energies add r²SCAN's change from those to its own mesh and grid. There is no spin–orbit coupling, and no vibration or temperature. Neighbours are listed out to 2.31 Å, or to 1.22 times the nearest one's distance if that is more. The clean fault's and the perfect crystal's values are from smaller cells, with their own meshes and cutoffs. VASP's warning BRMIX is harmless where it comes from starting a charged cell with neutral atoms' densities.", "known_errors": "No segregation energy has been checked against a measurement. Wider or longer cells moved ten guests' energies by 0.003 eV (3%) on average, and at most by 0.019. A search with about three times the starts, and harder shakes, changed one of 32 cases drawn at random by over 0.01 eV: an interstitial H, by 0.08. None of those guests had a lone pair. Any checks and tests that are quoted were made in another program, our DFT code, on like cells. On 33 cases in semiconductors, the two programs' segregation energies differed on average by 0.005 eV (2%) in r²SCAN and 0.004 (2%) in HSE06, and at most by 0.04 of 1.5 eV.", "segregation_energy_on_the_site_nearest_the_fault's_middle_eV": {"r2SCAN": 0.184, "HSE06": 0.195, "PBEsol": 0.194}, "agreement": "The methods agree on the sign. They span 0.011, or 6% of their mean size.", "lowest_site_near_the_fault": {"height_ang": -4.71, "segregation_energy_eV": {"r2SCAN": -0.085, "HSE06": -0.083, "PBEsol": -0.071}}, "sites": [{"height_ang": 0.31, "segregation_energy_eV": {"r2SCAN": 0.184, "HSE06": 0.195, "PBEsol": 0.194}, "r2SCAN": {"without_the_guest": {"stacking": "hexagonal", "neighbours_ang": "4 N at 1.887"}, "neighbours_ang": "3 N at 2.192, 1 N at 2.212", "move_off_the_site_ang": 0.04, "bader_charge_e": 1.4, "gap_on_a_mesh_that_misses_the_band_edges_eV": 3.24}}, {"height_ang": -2.19, "segregation_energy_eV": {"r2SCAN": 0.054, "HSE06": 0.055, "PBEsol": 0.059}, "r2SCAN": {"without_the_guest": {"stacking": "hexagonal", "neighbours_ang": "1 N at 1.884, 3 N at 1.890"}, "neighbours_ang": "3 N at 2.193, 1 N at 2.211", "move_off_the_site_ang": 0.04, "bader_charge_e": 1.4, "gap_on_a_mesh_that_misses_the_band_edges_eV": 3.44}}, {"height_ang": 2.81, "segregation_energy_eV": {"r2SCAN": 0.311}, "r2SCAN": {"without_the_guest": {"stacking": "cubic", "neighbours_ang": "3 N at 1.887, 1 N at 1.895"}, "neighbours_ang": "3 N at 2.194, 1 N at 2.221", "move_off_the_site_ang": 0.03, "bader_charge_e": 1.4, "gap_on_a_mesh_that_misses_the_band_edges_eV": 3.1}}, {"height_ang": -4.71, "segregation_energy_eV": {"r2SCAN": -0.085, "HSE06": -0.083, "PBEsol": -0.071}, "r2SCAN": {"without_the_guest": {"stacking": "cubic", "neighbours_ang": "4 N at 1.891"}, "neighbours_ang": "3 N at 2.195, 1 N at 2.222", "move_off_the_site_ang": 0.06, "bader_charge_e": 1.4, "gap_on_a_mesh_that_misses_the_band_edges_eV": 3.5}}, {"height_ang": -12.28, "segregation_energy_eV": {"r2SCAN": -0.002}, "r2SCAN": {"without_the_guest": {"stacking": "cubic", "neighbours_ang": "4 N at 1.891"}, "neighbours_ang": "3 N at 2.192, 1 N at 2.206", "move_off_the_site_ang": 0.02, "bader_charge_e": 1.4, "gap_on_a_mesh_that_misses_the_band_edges_eV": 3.44}}, {"height_ang": 12.9, "role": "the reference", "stands_at_eV": 0.516, "r2SCAN": {"without_the_guest": {"stacking": "cubic", "neighbours_ang": "4 N at 1.891"}, "neighbours_ang": "3 N at 2.192, 1 N at 2.206", "move_off_the_site_ang": 0.01, "bader_charge_e": 1.4, "gap_on_a_mesh_that_misses_the_band_edges_eV": 3.29}}], "clean_fault_r2SCAN": {"energy_mJ_per_m2": -166, "expansion_along_the_normal_ang": -0.045, "volume_for_each_site_ang3": 10.4}, "perfect_crystal_r2SCAN": {"space_group": "F-43m (216)", "unstrained_cell_to_which_the_indices_refer": {"a_ang": 4.368, "b_ang": 4.368, "c_ang": 4.368, "alpha": 90.0, "beta": 90.0, "gamma": 90.0}, "bulk_modulus_at_fixed_shape_and_sites_GPa": 212, "unstrained_gap_on_its_own_denser_mesh_eV": 3.94}, "structures_r2SCAN": {"about": "The atoms are those nearest the guest, in Å from it, with z along the fault's normal.", "cell_ang": [[9.265, -5.349, 0.0], [0.0, 10.698, 0.0], [0.0, 0.0, 27.693]], "at_a_height_of_0.31_ang": ["Ca 0.000 0.000 0.000", "N -1.803 -1.041 -0.686", "N 0.000 2.082 -0.686", "N 1.803 -1.041 -0.686", "N 0.001 0.001 2.212", "N 0.000 0.000 -3.051", "Al 0.000 1.840 -2.487", "Al -1.594 -0.920 -2.487", "Al 1.593 -0.920 -2.487", "Al 1.543 2.732 0.031", "Al 3.137 -0.030 0.031", "Al -1.594 -2.702 0.031", "Al 1.594 -2.702 0.031", "Al -3.137 -0.029 0.031", "Al -1.543 2.732 0.031", "Al -1.548 -0.894 2.604", "Al 0.000 1.789 2.604", "Al 1.550 -0.894 2.604"], "at_the_reference": ["Ca 0.000 0.000 0.000", "N 1.785 1.030 -0.749", "N 0.000 -2.061 -0.748", "N -1.785 1.030 -0.749", "N -0.001 0.000 2.206", "Al 1.589 2.702 -0.031", "Al 3.134 0.025 -0.031", "Al -1.545 -2.727 -0.031", "Al 1.545 -2.727 -0.031", "Al -3.134 0.025 -0.031", "Al -1.589 2.702 -0.031", "Al 1.552 -0.897 2.574", "Al -0.001 1.793 2.574", "Al -1.554 -0.897 2.574", "Al -1.588 0.917 -2.567", "Al 1.589 0.918 -2.567", "Al 0.001 -1.834 -2.567"]}, "run_times": ["r²SCAN relaxation of the perfect crystal, in VASP (2 atoms): 113 s on 16 vCPUs (Intel Xeon).", "r²SCAN relaxation of a fault, with single points of it and of the perfect crystal, in VASP, 2 runs (22 to 40 atoms): 637 to 1,898 s each on 32 vCPUs (AMD EPYC, Intel Xeon).", "a search of a guest's sites and forms on the learned potential PET-MAD (264 atoms): 141 s on 16 vCPUs (Intel Xeon).", "r²SCAN runs of the wide cell without a guest, in VASP, 2 runs (264 atoms): 982 to 8,122 s each on 32 vCPUs (AMD EPYC).", "r²SCAN relaxation and single point of a guest at one site, in VASP, 6 runs (264 atoms): 4,228 to 6,061 s each on 32 vCPUs (AMD EPYC, Intel Xeon).", "HSE06 single points on r²SCAN's structures, in VASP, 4 runs (264 atoms): 3,403 to 8,846 s each on 32 vCPUs (AMD EPYC).", "PBEsol search for the perfect crystal's volume, in VASP (2 atoms): 26 s on 16 vCPUs (AMD EPYC).", "PBEsol single points on r²SCAN's structures, in VASP, 4 runs (264 atoms): 448 to 865 s each on 32 vCPUs (AMD EPYC, Intel Xeon)."]}